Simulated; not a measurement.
{"reaction": "RuCl4 + SiCl2 → Ru(SiCl3)Cl3", "what": "Insertion in the gas: SiCl2 inserts into the Ru–Cl bond.", "about": "One reaction of two uncharged molecules in the gas. The first is a precursor for atomic layer or chemical vapour deposition, a fragment of one or the product of its earlier exchanges, and the other a co-reactant, etchant, by-product or radical that it may meet. Such reactions run where doses overlap, and are only analogues of those on a surface. The reaction was listed by rule, so the same pair may react faster in another way, and its molecules may never have been made. Each is taken as a monomer, though some, such as BH3 and many of Al's, dimerise. Formulas show which atoms are joined, and no multiple bonds.", "method": {"program": "PySCF 2.15.1, in Gaussian basis sets with density fitting. Elements beyond Kr have scalar-relativistic core potentials, and lighter ones no relativity.", "search": "The learned potential OrbMol-v2 searched each molecule's shapes, conformers and spins. It sought the path from random guesses with the bonds half made, and by drawing the free molecules together, and followed each saddle down on both sides. Isomers of one complex are taken to interconvert freely.", "structures": "The lowest few forms of each molecule and the lowest path's saddles were relaxed in ωB97X-D3(BJ), in def2-TZVP with def2-SVP on C and H. So were that path's intermediates, and the reactants' complex and the deepest one where the potential binds them by over 34 kJ/mol, in one whole spin. That functional also gave the harmonic vibrations (by finite differences), the dipoles, the Mayer bond orders and the Hirshfeld charges, whose free atoms are spherical, spin-restricted Hartree–Fock ones.", "energies": "Single points on those structures in def2-TZVPD, with no counterpoise correction. ωB97M-V is the main method, and each molecule has the spin that is lowest in it. Open shells are unrestricted, and so is a singlet saddle, pair's complex or molecule with a partly filled d shell, where ωB97X-D3(BJ) finds that lower. Those states were tested for stability only in that functional, from which the others start. The d⁰ molecules of Cr, Ru and Os were tested too, unless a doubt says otherwise, but are taken as open shells only where all four functionals prefer that by 8 kJ/mol or more, since exact exchange favours it. Other singlet molecules are restricted and untested. r²SCAN has no exact exchange, and usually puts barriers too low. Spin–orbit coupling is left out, but for the levels of free O, OH and halogen atoms, which are from separate first-order PBE0 runs in our DFT code.", "CCSD(T)": "On restricted Hartree–Fock orbitals with a frozen core, in def2-TZVPP, plus MP2's change on going to def2-QZVPP. It isn't extrapolated to a complete basis. Transition metals' outer s and p shells, and the d shells of Ga to Br and In to I, are correlated in these valence bases with no counterpoise correction, which overbinds their saddles and complexes (by up to 26 kJ/mol, or 39%, in a few tests in MP2).", "thermal_terms": "Ideal gases at 1 bar, of rigid rotors with unscaled harmonic vibrations, each in one conformer. The entropy of modes under about 100 cm⁻¹ is damped by Grimme's formula. All the methods share these terms.", "rates": "Transition-state theory from the free reactants over each saddle, with Eckart's tunnelling. That is in series with their meeting, as hard spheres 5 Å across, and with the products' parting, by detailed balance with such a meeting (or for a single product, with its falling apart at kT/h). They're forward rates, in the limit of high pressure, with any complex in a steady state. An error of 10 kJ/mol changes one eightfold at 300 °C. The shared entropies' error can be tenfold too, and isn't in the spread."}, "known_errors": ["Against measurements on small molecules, ωB97M-V missed three of our five marks. Its reaction enthalpies are off by 7 kJ/mol on average (8%) in 27 cases with no transition metal, which passed, and by 20 (24%) in 14 with one, which missed. Its 16 rates of abstraction are off threefold on average, which passed. Its 12 other rates are off twentyfold, and their changes between like cases by 106%, which missed. The worst are its only two of transition metals: Ti(NMe2)4 with NH3 is ten million times too slow, for no known reason, and Fe(CO)4 with H2, which changes spin, 20,000 times too fast. Its 20 activation energies are off by 7 kJ/mol (42%), which missed. In that order CCSD(T), which lacks that Ti case, is off by 6%, 16%, elevenfold, eightfold and 21%. Four more cases have no calculated rate. Nearly all the rates are of silanes and germanes, and none is of Mo, W, Ru, Rh or Ir, nor of an exchange between centres, a silylation, an addition to an oxo or a transfer of O.", "In 47 random cases with a rate, most of them small, a separate search from other random starts gave one over ten times higher in 1 (2%), by 300,000 times, and over ten times lower in 2.", "DFT refines only the potential's lowest saddle for a stage, unless that fails. "], "molecules": {"RuCl4": {"spin": "singlet", "other_spins_over_it_kJ_mol": {"quintet": {"ωB97M-V": 25.2, "PW6B95-D3(BJ)": 20.9, "PBE0-D3(BJ)": 6.1, "r²SCAN-D4": -11.8}, "triplet": {"ωB97M-V": 33.0, "PW6B95-D3(BJ)": 28.4, "PBE0-D3(BJ)": 22.0, "r²SCAN-D4": 18.0}}, "reacting_bonds": ["Ru–Cl 2.16 Å, order 1.10"], "charges_e": ["Ru +0.51"], "dipole_D": 0.01, "symmetry_number": 12}, "SiCl2": {"spin": "singlet", "dipole_D": 0.89, "symmetry_number": 2}, "Ru(SiCl3)Cl3": {"spin": "singlet", "other_spins_over_it_kJ_mol": {"triplet": {"ωB97M-V": 5.8, "PW6B95-D3(BJ)": 7.1, "PBE0-D3(BJ)": 3.8, "r²SCAN-D4": 5.2}}, "reacting_bonds": ["Ru–Si 2.26 Å, order 1.07", "Si–Cl 2.03 Å, order 1.21"], "charges_e": ["Ru +0.36", "Si +0.20"], "dipole_D": 1.21, "symmetry_number": 3}}, "the_parted_bond_in_the_product": "Ru–Cl 3.52 Å, order 0.05", "reaction_enthalpy_at_298_K_kJ_mol": {"ωB97M-V": -273.1, "PW6B95-D3(BJ)": -274.4, "PBE0-D3(BJ)": -289.9, "r²SCAN-D4": -286.4, "CCSD(T)": -294.8, "range": "21.7 kJ/mol, 8% of their mean size", "signs": "agree"}, "of_which_zero_point_kJ_mol": 7.7, "reaction_entropy_at_298_K_J_mol_K": -178.7, "ωB97M-V_reaction_free_energy_at_1_bar_kJ_mol": {"100 °C": -205.9, "200 °C": -187.3, "300 °C": -168.9, "400 °C": -150.5}, "paths": [{"whole_spin": "singlet", "tries": 64, "path": "The lowest found. A lower one may exist.", "stages": [{"no_barrier": "On the potential the free reactants can fall together into the product with no barrier. ωB97X-D3(BJ) single points at 23 places on that approach, from +0 to -327 kJ/mol over those molecules in their lowest spins, show none over 4 kJ/mol, though one between two of them wouldn't show, and that functional and basis tend to bind more than ωB97M-V does."}]}], "rates": {"no_saddle": "The methods enter only by the reaction's free energy, so their agreement says nothing of the rate's error.", "°C": [100, 200, 300, 400], "log10_rate_constant_cm3_per_molecule_and_s": {"hard spheres": [-9.6, -9.5, -9.5, -9.5]}, "ωB97M-V_log10_chance_per_collision": [0.0, 0.0, 0.0, 0.0], "ωB97M-V_limited_at_300_°C_by": "the reactants' meeting, so this is only a ceiling, and the need to line up can make the real rate far lower"}, "doubts": ["A single product has to lose its energy in collisions, so at a reactor's low pressure the rate can be far lower, or the product may fall apart in another way.", "Some of these results are doubtful; see the notes after them."], "notes_on_the_results": {"doubts": ["RuCl4 is lower as a quintet in r²SCAN-D4 (12 kJ/mol), but every method's values are for the singlet."]}, "run_times": ["search over shapes, conformers and spins, with the learned potential OrbMol-v2, 3 runs (3 to 8 atoms): 10 to 56 s each on 4 vCPUs (AMD EPYC).", "ωB97X-D3(BJ) relaxations and vibrations, and single points in four functionals, in PySCF, 2 runs (5 to 8 atoms): 3,400 to 9,761 s each on 16 vCPUs (AMD EPYC).", "ωB97X-D3(BJ) relaxations and vibrations, and single points in four functionals, in PySCF (3 atoms): 74 s on 4 vCPUs (AMD EPYC).", "search for a reaction's path, with the learned potential OrbMol-v2 (8 atoms): 125 s on 16 vCPUs (AMD EPYC).", "ωB97X-D3(BJ) single points along a path, in PySCF (8 atoms): 1,094 s on 16 vCPUs (AMD EPYC).", "CCSD(T) in a triple-zeta basis, and MP2 in that and a quadruple-zeta one, in PySCF (5 atoms): 392 s on 8 vCPUs (AMD EPYC).", "CCSD(T) in a triple-zeta basis, and MP2 in that and a quadruple-zeta one, in PySCF (3 atoms): 32 s on 4 vCPUs (AMD EPYC).", "CCSD(T) in a triple-zeta basis, and MP2 in that and a quadruple-zeta one, in PySCF (8 atoms): 2,509 s on 16 vCPUs (Intel Xeon)."]}